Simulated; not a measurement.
{"series": "Ta clusters on bare Si(100), with buckled dimers (p(2×2))", "what_changes": "the number of atoms", "about": "These values are gathered from the members' own records, and the series may have further members that aren't given here. A pair of members is compared in the methods that have both. The methods disagree on it if two put it in opposite orders, each by more than any stated margin, and it's otherwise too close to tell if one is within that margin. Signs are counted likewise. A percentage is null where the mean size is within the margin. Agreement between methods doesn't show that they're right.", "quantities": [{"quantity": "binding of the last atom, against a lone adatom, in eV", "methods_and_checks": ["Slab DFT in our DFT code, on the lowest flat and heaped clusters that a search with learned potentials and DFT found. Each semilocal method relaxed those, and any hybrid's or VASP's values are single points. A positive binding is a gain. One that breaks or much stretches a bond of the slab counts as reacted, and is used only where no other was found, or where most clusters react. A cluster is heaped if an atom sits on top of others, or stands over 1.2 Å above one and clearly further from the slab, so an upright one counts. Any other is called flat, and can be tilted, puckered or even three-dimensional. Either may be a saddle. This method missed our own marks against measurements. In r²SCAN+rVV10, dimers' binding on metals had a median error of 47% (0.09 eV; always guessing the measured median gives 34%), too strong in 6 of 14, with the right sign in 10 of 11 changes over 0.1 eV. Lone atoms' binding, nearly all on metals, had a median error of 26% (0.53 eV; always guessing the measured median gives 15%), too strong in 21 of 26, with the right sign in 48 of 62 changes over 0.1 eV. Whether the flat cluster of six is the lower gave the observed wetting in 50 of 59 pairs, and wrongly said 'wets' in 9 and 'does not wet' in 0, while guessing that metals alone are wetted gets 50. No nitride, silica or passivated face was among these. The search can miss a form's lowest cluster, and the slab, its mesh or a sheet's cell can be too small. A search of twice the effort from another seed, on 25 random pairs whose surface mostly stays intact, ended over 0.1 eV lower for 8 of 129 structures and as much higher for 1 (by at most 1.2 eV, or 11% of that one's binding against free atoms). It found 6 forms that the first hadn't, and missed 3. With a denser mesh (and a metal one layer thicker) or a wider sheet, the binding per atom of 12 clusters of four against free atoms moved by at most 0.09 eV (2%). Heaped less flat moved by at most 0.11 eV (10% of its mean size), but for one case whose new search missed the lowest heap, by 2.0 eV."], "members": [{"member": "2 atoms", "note": "A reacted structure lies 1.1 eV lower in r²SCAN+rVV10. In rev-vdW-DF2 its lone adatom is another, from a wider search. Its own record lists doubts.", "r²SCAN+rVV10": -0.4, "PBEsol": -0.72, "rev-vdW-DF2": -0.52, "HSE06+D3(BJ)": -0.16}, {"member": "3 atoms", "note": "Its flat form's atoms differ in height by 1.8 Å, so that form isn't a level layer. A reacted structure lies 0.4 eV lower in r²SCAN+rVV10. In rev-vdW-DF2 its lone adatom is another, from a wider search. Its own record lists doubts.", "r²SCAN+rVV10": 0.72, "PBEsol": 0.59, "rev-vdW-DF2": 0.95}, {"member": "4 atoms", "note": "Its flat form's atoms differ in height by 1.8 Å, so that form isn't a level layer. In rev-vdW-DF2 its lone adatom is another, from a wider search. Its own record lists doubts.", "r²SCAN+rVV10": 1.35, "PBEsol": 1.54, "rev-vdW-DF2": 1.53}, {"member": "5 atoms", "note": "Its flat form's atoms differ in height by 1.9 Å, so that form isn't a level layer. A reacted structure lies 1.3 eV lower in r²SCAN+rVV10. In rev-vdW-DF2 its lone adatom is another, from a wider search. Its own record lists doubts.", "r²SCAN+rVV10": -0.16, "PBEsol": 0.09, "rev-vdW-DF2": 0.01}, {"member": "6 atoms", "note": "Its flat form's atoms differ in height by 2.0 Å, so that form isn't a level layer. A reacted structure lies 0.4 eV lower in r²SCAN+rVV10. In rev-vdW-DF2 its lone adatom is another, from a wider search. Its own record lists doubts.", "r²SCAN+rVV10": 1.03, "PBEsol": 1.07, "rev-vdW-DF2": 1.39}], "agreement": {"margin": 0.05, "all methods": {"on_each_member's_sign": {"agree": 4, "disagree": 1}, "on_each_pair's_order": {"agree": 10, "disagree": 0}}, "PBEsol against r²SCAN+rVV10": {"on_each_member's_sign": {"agree": 4, "disagree": 1}, "on_each_pair's_order": {"agree": 10, "disagree": 0}, "mean_difference": 0.006, "mean_absolute_difference_as_percent_of_the_mean_size": 25.4, "mean_absolute_difference_in_changes_between_members_as_percent_of_their_mean_size": 31.1}, "rev-vdW-DF2 against r²SCAN+rVV10": {"on_each_member's_sign": {"agree": 4, "disagree": 0, "too_close_to_tell": 1}, "on_each_pair's_order": {"agree": 10, "disagree": 0}, "mean_difference": 0.164, "mean_absolute_difference_as_percent_of_the_mean_size": 29.0, "mean_absolute_difference_in_changes_between_members_as_percent_of_their_mean_size": 21.7}}}, {"quantity": "energy per atom over the bulk metal, in eV", "methods_and_checks": ["Slab DFT in our DFT code, on the lowest flat and heaped clusters that a search with learned potentials and DFT found. Each semilocal method relaxed those, and any hybrid's or VASP's values are single points. A positive binding is a gain. One that breaks or much stretches a bond of the slab counts as reacted, and is used only where no other was found, or where most clusters react. A cluster is heaped if an atom sits on top of others, or stands over 1.2 Å above one and clearly further from the slab, so an upright one counts. Any other is called flat, and can be tilted, puckered or even three-dimensional. Either may be a saddle. This method missed our own marks against measurements. In r²SCAN+rVV10, dimers' binding on metals had a median error of 47% (0.09 eV; always guessing the measured median gives 34%), too strong in 6 of 14, with the right sign in 10 of 11 changes over 0.1 eV. Lone atoms' binding, nearly all on metals, had a median error of 26% (0.53 eV; always guessing the measured median gives 15%), too strong in 21 of 26, with the right sign in 48 of 62 changes over 0.1 eV. Whether the flat cluster of six is the lower gave the observed wetting in 50 of 59 pairs, and wrongly said 'wets' in 9 and 'does not wet' in 0, while guessing that metals alone are wetted gets 50. No nitride, silica or passivated face was among these. The search can miss a form's lowest cluster, and the slab, its mesh or a sheet's cell can be too small. A search of twice the effort from another seed, on 25 random pairs whose surface mostly stays intact, ended over 0.1 eV lower for 8 of 129 structures and as much higher for 1 (by at most 1.2 eV, or 11% of that one's binding against free atoms). It found 6 forms that the first hadn't, and missed 3. With a denser mesh (and a metal one layer thicker) or a wider sheet, the binding per atom of 12 clusters of four against free atoms moved by at most 0.09 eV (2%). Heaped less flat moved by at most 0.11 eV (10% of its mean size), but for one case whose new search missed the lowest heap, by 2.0 eV."], "members": [{"member": "2 atoms", "note": "A reacted structure lies 1.1 eV lower in r²SCAN+rVV10. In rev-vdW-DF2 its lone adatom is another, from a wider search. Its own record lists doubts.", "r²SCAN+rVV10": 1.64, "PBEsol": 1.72, "rev-vdW-DF2": 1.81}, {"member": "3 atoms", "note": "Its flat form's atoms differ in height by 1.8 Å, so that form isn't a level layer. A reacted structure lies 0.4 eV lower in r²SCAN+rVV10. In rev-vdW-DF2 its lone adatom is another, from a wider search. Its own record lists doubts.", "r²SCAN+rVV10": 1.33, "PBEsol": 1.41, "rev-vdW-DF2": 1.41}, {"member": "4 atoms", "note": "Its flat form's atoms differ in height by 1.8 Å, so that form isn't a level layer. In rev-vdW-DF2 its lone adatom is another, from a wider search. Its own record lists doubts.", "r²SCAN+rVV10": 1.02, "PBEsol": 1.01, "rev-vdW-DF2": 1.06}, {"member": "5 atoms", "note": "Its flat form's atoms differ in height by 1.9 Å, so that form isn't a level layer. A reacted structure lies 1.3 eV lower in r²SCAN+rVV10. In rev-vdW-DF2 its lone adatom is another, from a wider search. Its own record lists doubts.", "r²SCAN+rVV10": 1.14, "PBEsol": 1.07, "rev-vdW-DF2": 1.16}, {"member": "6 atoms", "note": "Its flat form's atoms differ in height by 2.0 Å, so that form isn't a level layer. A reacted structure lies 0.4 eV lower in r²SCAN+rVV10. In rev-vdW-DF2 its lone adatom is another, from a wider search. Its own record lists doubts.", "r²SCAN+rVV10": 1.02, "PBEsol": 0.94, "rev-vdW-DF2": 0.99}], "agreement": {"margin": 0.04, "all methods": {"on_each_member's_sign": {"agree": 5, "disagree": 0}, "on_each_pair's_order": {"agree": 9, "disagree": 0, "too_close_to_tell": 1}}, "PBEsol against r²SCAN+rVV10": {"on_each_member's_sign": {"agree": 5, "disagree": 0}, "on_each_pair's_order": {"agree": 9, "disagree": 0, "too_close_to_tell": 1}, "mean_difference": 0.0, "mean_absolute_difference_as_percent_of_the_mean_size": 5.2, "mean_absolute_difference_in_changes_between_members_as_percent_of_their_mean_size": 30.3}, "rev-vdW-DF2 against r²SCAN+rVV10": {"on_each_member's_sign": {"agree": 5, "disagree": 0}, "on_each_pair's_order": {"agree": 9, "disagree": 0, "too_close_to_tell": 1}, "mean_difference": 0.056, "mean_absolute_difference_as_percent_of_the_mean_size": 5.5, "mean_absolute_difference_in_changes_between_members_as_percent_of_their_mean_size": 29.7}}}, {"quantity": "heaped less flat, for the whole cluster (positive if flat is lower), in eV", "methods_and_checks": ["Slab DFT in our DFT code, on the lowest flat and heaped clusters that a search with learned potentials and DFT found. Each semilocal method relaxed those, and any hybrid's or VASP's values are single points. A positive binding is a gain. One that breaks or much stretches a bond of the slab counts as reacted, and is used only where no other was found, or where most clusters react. A cluster is heaped if an atom sits on top of others, or stands over 1.2 Å above one and clearly further from the slab, so an upright one counts. Any other is called flat, and can be tilted, puckered or even three-dimensional. Either may be a saddle. This method missed our own marks against measurements. In r²SCAN+rVV10, dimers' binding on metals had a median error of 47% (0.09 eV; always guessing the measured median gives 34%), too strong in 6 of 14, with the right sign in 10 of 11 changes over 0.1 eV. Lone atoms' binding, nearly all on metals, had a median error of 26% (0.53 eV; always guessing the measured median gives 15%), too strong in 21 of 26, with the right sign in 48 of 62 changes over 0.1 eV. Whether the flat cluster of six is the lower gave the observed wetting in 50 of 59 pairs, and wrongly said 'wets' in 9 and 'does not wet' in 0, while guessing that metals alone are wetted gets 50. No nitride, silica or passivated face was among these. The search can miss a form's lowest cluster, and the slab, its mesh or a sheet's cell can be too small. A search of twice the effort from another seed, on 25 random pairs whose surface mostly stays intact, ended over 0.1 eV lower for 8 of 129 structures and as much higher for 1 (by at most 1.2 eV, or 11% of that one's binding against free atoms). It found 6 forms that the first hadn't, and missed 3. With a denser mesh (and a metal one layer thicker) or a wider sheet, the binding per atom of 12 clusters of four against free atoms moved by at most 0.09 eV (2%). Heaped less flat moved by at most 0.11 eV (10% of its mean size), but for one case whose new search missed the lowest heap, by 2.0 eV."], "members": [{"member": "3 atoms", "note": "Its flat form's atoms differ in height by 1.8 Å, so that form isn't a level layer. A reacted structure lies 0.4 eV lower in r²SCAN+rVV10. In rev-vdW-DF2 its lone adatom is another, from a wider search. Its own record lists doubts.", "r²SCAN+rVV10": 1.78, "PBEsol": 1.09, "rev-vdW-DF2": 1.47}, {"member": "4 atoms", "note": "Its flat form's atoms differ in height by 1.8 Å, so that form isn't a level layer. In rev-vdW-DF2 its lone adatom is another, from a wider search. Its own record lists doubts.", "r²SCAN+rVV10": 2.02, "PBEsol": 1.56, "rev-vdW-DF2": 1.47, "HSE06+D3(BJ)": 2.21}, {"member": "5 atoms", "note": "Its flat form's atoms differ in height by 1.9 Å, so that form isn't a level layer. A reacted structure lies 1.3 eV lower in r²SCAN+rVV10. In rev-vdW-DF2 its lone adatom is another, from a wider search. Its own record lists doubts.", "r²SCAN+rVV10": -0.23, "PBEsol": -0.52}, {"member": "6 atoms", "note": "Its flat form's atoms differ in height by 2.0 Å, so that form isn't a level layer. A reacted structure lies 0.4 eV lower in r²SCAN+rVV10. In rev-vdW-DF2 its lone adatom is another, from a wider search. Its own record lists doubts.", "r²SCAN+rVV10": 0.5, "PBEsol": 0.31, "rev-vdW-DF2": 0.39, "HSE06+D3(BJ)": 0.49}], "agreement": {"margin": 0.05, "all methods": {"on_each_member's_sign": {"agree": 4, "disagree": 0}, "on_each_pair's_order": {"agree": 5, "disagree": 0, "too_close_to_tell": 1}}, "PBEsol against r²SCAN+rVV10": {"on_each_member's_sign": {"agree": 4, "disagree": 0}, "on_each_pair's_order": {"agree": 6, "disagree": 0}, "mean_difference": -0.407, "mean_absolute_difference_as_percent_of_the_mean_size": 36.0, "mean_absolute_difference_in_changes_between_members_as_percent_of_their_mean_size": 20.8}, "rev-vdW-DF2 against r²SCAN+rVV10": {"on_each_member's_sign": {"agree": 3, "disagree": 0}, "on_each_pair's_order": {"agree": 2, "disagree": 0, "too_close_to_tell": 1}, "mean_difference": -0.323, "mean_absolute_difference_as_percent_of_the_mean_size": 22.6, "mean_absolute_difference_in_changes_between_members_as_percent_of_their_mean_size": 28.9}, "HSE06+D3(BJ) against r²SCAN+rVV10": {"on_each_member's_sign": {"agree": 2, "disagree": 0}, "on_each_pair's_order": {"agree": 1, "disagree": 0}, "mean_difference": 0.09, "mean_absolute_difference_as_percent_of_the_mean_size": 7.9, "mean_absolute_difference_in_changes_between_members_as_percent_of_their_mean_size": 13.2}}}]}